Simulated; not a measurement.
{"formula": "Ba3LuPd2O9", "space_group": "P6_3/mmc", "property": "band gap", "method": {"name": "HSE06, without phonons or spin–orbit coupling", "program": "The DFT code, with its own PAW data", "known_error": "We have no test on such magnets, and in our tests on 44 magnetic insulators of 3d metals HSE06 missed the measured gap by 0.7 eV on average."}, "notes": ["The remaining notes are on the crystal's structure and ground state.", "Without a U, r²SCAN can turn an insulating oxide or halide with moments into a metal.", "r²SCAN can give a metal moments that are too large, or that the real one lacks, and can choose the wrong order."], "caution": "Some of these results are doubtful; see the notes after them.", "values": {"band_gap_eV": 0.11, "gap_type": null, "least_direct_gap_eV": null, "sizes_of_the_largest_moments_within_atomic_spheres_μB": {"O": 0.16, "Pd": 0.13}}, "structure": {"cell": {"a": 5.846, "c": 14.622}, "sites": [["Ba", "2b", 0, 0, 0.25], ["Ba", "4f", "1/3", "2/3", 0.0899], ["Lu", "2a", 0, 0, 0], ["Pd", "4f", "1/3", "2/3", 0.6589], ["O", "6h", 0.5164, 0.0328, 0.25], ["O", "12k", 0.1729, 0.3458, 0.5843]], "relaxed_in": "r²SCAN", "starting_structure": "a guess, made by putting other elements into another crystal's structure, and relaxing or resizing it with learned potentials"}, "ground_state": {"method": "r²SCAN", "program": "dft", "energy_above_hull_meV_per_atom": 0, "band_gap_eV": 0.0, "magnetic_order": "ferromagnetic", "kind_of_order_is_decided_in_this_method": false}, "notes_on_the_results": {"notes": ["By itself the majority spin has a gap of 3.33 eV, and the minority spin one of 0.11.", "The band edges were sought over the whole zone, but the least direct gap wasn't.", "HSE06's state is the lowest that the DFT code found in a search among other orbitals, spin states and valences, in the ground state's cell and magnetic order.", "It lies 2.2 meV per atom below the state that HSE06 reaches without a search, which has no gap.", "Atoms of O whose moments are alike in size in r²SCAN, at about 0.07 μB, have from 0.00 to 0.16 μB in it.", "Its electrons have less symmetry than the structure, which wasn't relaxed in that state.", "A distortion would probably widen the gap.", "The search can miss a lower state, and doesn't try orders of the charges or orbitals that need a larger cell.", "The gap is from a k-mesh of 50 points, and is 1% narrower on one of 147.", "HSE06 can hold up moments and open a false gap in a compound of a 4d or 5d metal that is really a metal, as many ruthenates and molybdates are.", "The remaining notes are on the crystal's structure and ground state.", "The magnetic order is undecided, since a rougher run with opposed spins, which are slight within the atomic spheres, ended near or below parallel spins and wasn't followed up.", "The Pd ions lie on a symmetry axis and, by a rough count from the net moment, may have their d level partly filled. Uniform strains that split it led to no clearly lower state, but no run started from a Jahn–Teller distortion that alternates from ion to ion. So r²SCAN could have missed a gap that needs such a distortion, or an order of the orbitals or charges.", "The ground state's Fermi level lies about 0.2 eV below a gap of about 1.9 eV, with 2 holes between them for every 30 atoms."]}, "run_times": {"this_property": ["HSE06 single point (30 atoms, 50 k-points, spin-polarised): 2.0 min on 16 vCPUs (Intel Xeon).", "HSE06 search for a lower state of the electrons (30 atoms, 50 k-points, spin-polarised): 95 min on 16 vCPUs (Intel Xeon).", "HSE06 single point with a search for the band edges (30 atoms, 50 k-points, spin-polarised): 3.4 min on 16 vCPUs (Intel Xeon).", "HSE06 single point with a search for the band edges, on a denser k-mesh (30 atoms, 147 k-points, spin-polarised): 10 min on 16 vCPUs (Intel Xeon).", "Together these used 29 vCPU-hours."]}}